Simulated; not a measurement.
{"formula": "YSbF8", "space_group": "P2_1/m", "property": "elastic stiffness", "method": {"name": "r²SCAN, from the stresses under strains of about 1% with the atoms relaxed, at 0 K", "program": "dft", "known_error": "In our tests of r²SCAN on semiconductors and insulators without moments, the bulk modulus was typically 6% from the measured one (167 crystals), and the shear modulus 4%, mostly too high (57)."}, "notes": ["The constants are the independent ones, in Voigt's notation, with x along a and y in the plane of a and b.", "The first three moduli are a polycrystal's, as Hill's means of Reuss's and Voigt's bounds, and they give the sound speeds and the Debye temperature. The hydrostatic bulk modulus is a single crystal's, in the limit of zero pressure. The minimum conductivity is Cahill's estimate of what vibrations alone would carry in the same solid fully disordered, at high temperature, and isn't the crystal's.", "An elastically stable crystal can still have unstable vibrations.", "The values leave out spin–orbit coupling.", "The remaining notes are on the crystal's structure and ground state.", "The gap of a halide in r²SCAN is typically 25 to 35% too narrow, by our tests."], "values": {"bulk_modulus_GPa": 46.0, "shear_modulus_GPa": 23.4, "young_modulus_GPa": 60.1, "poisson_ratio": 0.28, "elastically_stable": true, "elastic_constants_GPa": {"C11": 55.8, "C12": 28.9, "C13": 29.4, "C22": 99.6, "C23": 35.6, "C33": 87.4, "C44": 19.4, "C55": 26.2, "C66": 24.6, "C15": 1.5, "C25": 0.3, "C35": 3.5, "C46": 1.2}, "density_g_per_cm3": 4.45, "hydrostatic_bulk_modulus_GPa": 44.2, "bulk_modulus_bounds_GPa": [44.2, 47.8], "shear_modulus_bounds_GPa": [22.9, 24.0], "universal_anisotropy_index": 0.31, "bulk_over_shear_modulus": 1.96, "young_moduli_along_x_y_z_GPa": [42.5, 78.8, 66.7], "linear_compressibilities_along_x_y_z_per_TPa": [12.8, 4.39, 5.39], "longitudinal_sound_speed_km_per_s": 4.17, "transverse_sound_speed_km_per_s": 2.29, "mean_sound_speed_km_per_s": 2.56, "debye_temperature_K": 320, "minimum_lattice_thermal_conductivity_W_per_m_K": 0.86}, "structure": {"cell": {"a": 6.247, "b": 6.484, "c": 6.937, "beta": 105.78}, "sites": [["Y", "2e", 0.0824, 0.25, 0.4239], ["Sb", "2e", 0.698, 0.25, 0.8095], ["F", "2e", 0.459, 0.25, 0.9197], ["F", "2e", 0.4968, 0.25, 0.5494], ["F", "2e", 0.887, 0.25, 0.0783], ["F", "2e", 0.9689, 0.25, 0.733], ["F", "4f", 0.1949, 0.5294, 0.5999], ["F", "4f", 0.2749, 0.0414, 0.2087]], "relaxed_in": "r²SCAN", "starting_structure": "a guess, made by putting other elements into another crystal's structure, and relaxing or resizing it with learned potentials"}, "ground_state": {"method": "r²SCAN", "program": "dft", "energy_above_hull_meV_per_atom": 0, "magnetic_order": "none"}, "run_times": {"this_property": ["r²SCAN relaxation in a fixed cell for the elastic constants, 9 runs (20 atoms, 72 k-points): from 8 s (3 steps) to 20 s (5 steps) on 16 vCPUs (AMD EPYC), summing to 2.5 min."]}}